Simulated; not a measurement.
{"material": "R-3m KLaS₂(10-14) on Ia-3d Y₃Al₅O₁₂(100)", "family": "junctions of semiconductors and insulators", "design": {"substrate": "Y3Al5O12", "film": "KLaS2", "fit": 1}, "method": "One abrupt interface between two stoichiometric slabs in vacuum, at 0 K, with the film strained to the substrate. Indices are on the axes of each space group's standard setting. Each crystal was relaxed beforehand in r²SCAN+rVV10 in VASP. The learned potential PET-MAD ranked its faces and endings, and with D3 chose the arrangement, and but for magnetic metals and some other magnets set the film's thinning and inner displacements and each slab's far face, which DFT holds as they are. r²SCAN+rVV10 in our DFT code (PAW, 480 eV, dipole correction) relaxed up to 6 Å on each side of the interface, and the same atoms of each slab alone, for up to three pairs of endings. The values are those of the pair with the highest work of separation less the cost of its two cuts, which is the potential's less what the bare slabs gain in DFT. Band edges are those of the unstrained bulk crystals in HSE06, plus any spin–orbit shift from r²SCAN in VASP, lined up by the atoms' potentials in each slab's middle, and followed to the interface along any field there.", "check_against_measurements": {"summary": "The valence offsets were compared with published measurements on 103 pairs, whatever face was measured, and the conduction offsets on 40, many of them derived from measured gaps. They were 0.91 and 0.93 eV off (root mean square). Half of the valence offsets were within 0.38 eV, but 19 missed by over 1 eV, and the worst by 3.9 eV. Sorted afterwards, those with a face that is said to be made neutral by a partly filled plane, or with a warning of a field, did no better than predicting no change, and those with a gap of over 6 eV were about 1.2 eV off. The work and the dipole are unchecked. About a fifth of the library was added after this comparison: most of its magnets, ordered alloys and semimetals, every crystal of over 24 atoms, and those with Pr, Nd or a noble gas.", "properties": {"valence offset": {"bar": "missed, with a mean error in a change of 0.92 eV, against a bar of 0.35 and 1.76 for predicting no change", "least_change_taken_as_resolved": "0.95 eV"}, "conduction offset": {"bar": "missed, with a mean error in a change of 0.70 eV, against a bar of 0.35 and 1.42 for predicting no change", "least_change_taken_as_resolved": "0.95 eV"}}}, "known_limit": "Our DFT code often warns that a k-mesh, which is shifted off Γ, lacks the crystal's symmetry. For 107 bulk crystals with that warning, the HSE06 gaps were within 0.1 eV of VASP's. Its effect on the slabs is untested.", "warnings": ["Only those faces of Y₃Al₅O₁₂ that have small cells were tried, so it may have one of lower energy.", "Nothing tests how far the two crystals would react in time, or whether this interface could be grown. Other faces, endings or oxygen contents can give very different values."], "caution": "Some of these results are doubtful; see the notes after them.", "substrate": {"formula": "Y3Al5O12", "space_group": "Ia-3d", "lattice_lengths_A": [11.98, 11.98, 11.98], "face": "(100)", "cells_in_the_ending": 1, "outer_planes_before_relaxing": "YAlO, O₃ at 0.6 Å, O₈ at 1.3 Å, Y₄Al₈ at 1.8 Å (the cut goes through a plane of Y₂Al₂O₄, and leaves it partly filled, with YAlO)", "on_the_relaxed_bare_face": "each element's outermost atom lies at a depth of 0.0 Å for O, 0.3 Å for Y and 0.6 Å for Al", "hse06_gap_eV": 6.25, "r2scan_rvv10_gap_without_spin_orbit_coupling_eV": 5.06, "spin_orbit_coupling_included": true, "bare_ionisation_energy_eV": 7.69, "bare_electron_affinity_eV": 1.44}, "film": {"formula": "KLaS2", "space_group": "R-3m", "lattice_lengths_A": [4.272, 4.272, 21.785], "face": "(10-14)", "cells_in_the_ending": 1, "outer_planes_before_relaxing": "KLaS, S at 0.3 Å", "on_the_relaxed_bare_face": "each element's outermost atom lies at a depth of 0.0 Å for S, 0.0 Å for K and 0.3 Å for La", "note": "The lattice lengths are the unstrained crystal's, and the bare levels the strained film's.", "hse06_gap_eV": 3.45, "r2scan_rvv10_gap_without_spin_orbit_coupling_eV": 2.95, "spin_orbit_coupling_included": true, "bare_ionisation_energy_eV": 5.36, "bare_electron_affinity_eV": 1.92}, "fit": "4 cells of KLaS₂(10-14) on 1 of Y₃Al₅O₁₂(100), with [4-40-1] along [001], in 143.5 Å² and 376 atoms; the film is strained by −0.9% and −3.5% in the plane and +1.2% along its normal", "values": {"valence_offset_eV": 1.55, "conduction_offset_eV": -1.25, "work_of_separation_J_per_m2": 1.04, "shortest_distance_across_A": 2.17, "interface_dipole_eV": -0.77, "alignment": "straddling (type I), with the lower conduction edge in KLaS₂ and the higher valence edge in KLaS₂"}, "standard_errors": {}, "definitions": {"valence_offset_eV": "The film's valence edge less the substrate's.", "conduction_offset_eV": "The film's conduction edge less the substrate's.", "work_of_separation_J_per_m2": "The energy to part the interface into two relaxed slabs, with the film still strained.", "shortest_distance_across_A": "The shortest distance between an atom of the substrate and one of the film.", "interface_dipole_eV": "How far joining raises the film's levels against the substrate's, from where a common vacuum level puts them."}, "search": ["the learned potential PET-MAD, with D3's dispersion, relaxed 32 placings, and has a work of separation of 1.08 J/m² for this one", "Y₃Al₅O₁₂ ends, before relaxing and in one cell of its face, in YAlO, O₃ at 0.6 Å, O₈ at 1.3 Å, Y₄Al₈ at 1.8 Å (the cut goes through a plane of Y₂Al₂O₄, and leaves it partly filled, with YAlO)", "KLaS₂ ends, before relaxing and in one cell of its face, in KLaS, S at 0.3 Å"], "other_endings": [], "bonding": "shortest distance across 2.17 Å (La–O, the film's atom first); contacts within 1.17 times their covalent radii and 0.7 Å of both atoms' shortest: La–O 1.4 per nm² at 2.17–2.42 Å, S–Al 1.4 per nm² at 2.23–2.29 Å, K–O 2.8 per nm² at 2.63–2.80 Å, S–Y 1.4 per nm² at 2.70–3.43 Å, K–Al 1.4 per nm² at 3.30–3.74 Å", "structure": {"cell_A": [[11.98, 0.0, 0.0], [0.0, 11.98, 0.0], [0.0, 0.0, 53.76]], "symbols": "O Y Al O O O O O O O O O O O Y Y Y Y Al Al Al Al Al Al Al Al O O O O O O O O O O O O Y Y Al Al O O O O O O O O O O O O Y Y Y Y Al Al Al Al Al Al Al Al O O O O O O O O O O O O Y Y Al Al O O O O O O O O O O O O Y Y Y Y Al Al Al Al Al Al Al Al O O O O O O O O O O O O Y Y Al Al O O O O O O O O O O O O Y Y Y Y Al Al Al Al Al Al Al Al O O O O O O O O O O O O Y Y Al Al O O O O O O O O O O O O Y Y Y Y Al Al Al Al Al Al Al Al O O O O O O O O O O O O Y Y Al Al O O O O O O O O O O O O Y Y Y Y Al Al Al Al Al Al Al Al O O O O O O O O O O O O Y Y Al Al O O O O O O O O O O O O Y Y Y Y Al Al Al Al Al Al Al Al O O O O O O O O O O O Y Al O S K La S S K La S S K La S S K La S S K La S S K La S S K La S S K La S S K La S S K La S S K La S S K La S S K La S S K La S S K La S S K La S S K La S S K La S S K La S S K La S S K La S S K La S S K La S S K La S", "substrate_atoms": 280, "positions_from_the_learned_potential_A": [[3.44, 8.16, 7.31], [3.05, 6.22, 7.59], [8.24, 7.06, 7.96], [5.26, 6.11, 7.95], [0.71, 5.68, 7.89], [6.47, 0.23, 7.85], [1.26, 9.34, 8.49], [10.67, 3.39, 8.55], [4.76, 2.68, 8.65], [7.06, 8.28, 8.23], [2.22, 1.45, 8.8], [8.18, 5.45, 8.51], [9.74, 7.79, 8.4], [3.8, 10.69, 8.9], [6.05, 10.54, 8.98], [0.18, 7.47, 9.05], [0.06, 1.6, 9.24], [5.93, 4.47, 9.17], [9.35, 9.17, 9.48], [3.05, 2.94, 9.31], [9.17, 2.77, 9.31], [3.1, 9.03, 8.79], [6.03, 1.47, 8.92], [11.92, 4.57, 9.03], [0.69, 10.15, 9.87], [5.76, 7.37, 9.06], [3.47, 4.73, 9.43], [9.76, 1.13, 9.48], [8.44, 10.63, 9.51], [2.39, 7.2, 9.53], [4.72, 8.54, 9.8], [7.38, 2.68, 9.33], [1.11, 3.48, 9.8], [11.03, 9.41, 10.0], [0.58, 11.78, 10.35], [5.48, 0.47, 10.33], [6.52, 6.38, 10.37], [11.26, 5.71, 10.27], [8.96, 5.95, 10.62], [3.12, 0.08, 10.38], [9.02, 11.94, 10.53], [2.94, 5.94, 10.61], [8.68, 8.31, 10.93], [9.31, 3.62, 10.93], [2.22, 9.74, 10.89], [3.35, 2.39, 11.01], [6.37, 10.2, 11.5], [0.38, 7.73, 11.59], [5.65, 4.16, 11.5], [11.59, 1.82, 11.55], [1.75, 5.37, 11.78], [10.18, 11.38, 11.78], [4.16, 6.53, 11.75], [7.82, 0.64, 11.71], [1.49, 2.99, 12.16], [10.5, 8.95, 12.25], [4.47, 9.03, 12.01], [7.47, 2.96, 12.17], [5.96, 6.0, 12.11], [5.99, 0.0, 12.06], [11.97, 5.99, 12.11], [11.98, 0.04, 12.15], [10.47, 3.02, 12.15], [1.44, 8.95, 12.24], [7.48, 8.98, 12.11], [4.51, 2.98, 12.16], [10.19, 6.59, 12.5], [1.76, 0.62, 12.52], [7.78, 5.38, 12.48], [4.2, 11.36, 12.45], [5.64, 1.78, 12.79], [11.58, 4.23, 12.75], [6.32, 7.79, 12.73], [0.32, 10.18, 12.8], [3.36, 3.6, 13.34], [2.63, 8.38, 13.34], [9.35, 2.39, 13.34], [8.62, 9.59, 13.34], [3.0, 5.99, 13.62], [8.99, 0.0, 13.62], [3.0, 0.0, 13.62], [8.99, 5.99, 13.62], [11.37, 0.37, 13.91], [6.6, 11.61, 13.91], [5.38, 5.62, 13.91], [0.61, 6.36, 13.91], [7.2, 3.36, 14.52], [4.78, 9.35, 14.52], [10.77, 8.62, 14.52], [1.21, 2.63, 14.52], [8.38, 7.2, 14.75], [2.39, 10.77, 14.75], [3.6, 1.21, 14.75], [9.59, 4.78, 14.75], [0.0, 4.49, 15.12], [5.99, 1.5, 15.12], [5.99, 7.49, 15.12], [0.0, 10.48, 15.12], [3.0, 3.0, 15.12], [8.99, 8.99, 15.12], [3.0, 8.99, 15.12], [8.99, 3.0, 15.12], [0.0, 7.49, 15.12], [5.99, 10.48, 15.12], [5.99, 4.49, 15.12], [0.0, 1.5, 15.12], [9.59, 10.77, 15.49], [3.6, 7.2, 15.49], [2.39, 4.78, 15.49], [8.38, 1.21, 15.49], [10.77, 2.63, 15.73], [1.21, 8.62, 15.73], [7.2, 9.35, 15.73], [4.78, 3.36, 15.73], [6.6, 5.62, 16.33], [11.37, 6.36, 16.33], [0.61, 0.37, 16.33], [5.38, 11.61, 16.33], [3.0, 0.0, 16.62], [8.99, 5.99, 16.62], [3.0, 5.99, 16.62], [8.99, 0.0, 16.62], [2.63, 2.39, 16.9], [3.36, 9.59, 16.9], [8.62, 3.6, 16.9], [9.35, 8.38, 16.9], [0.37, 4.21, 17.51], [6.36, 1.78, 17.51], [11.61, 10.2, 17.51], [5.62, 7.77, 17.51], [7.77, 11.37, 17.75], [4.21, 5.38, 17.75], [10.2, 0.61, 17.75], [1.78, 6.6, 17.75], [7.49, 8.99, 18.12], [4.49, 3.0, 18.12], [10.48, 3.0, 18.12], [1.5, 8.99, 18.12], [0.0, 0.0, 18.12], [0.0, 5.99, 18.12], [5.99, 0.0, 18.12], [5.99, 5.99, 18.12], [4.49, 8.99, 18.12], [7.49, 3.0, 18.12], [1.5, 3.0, 18.12], [10.48, 8.99, 18.12], [4.21, 0.61, 18.48], [7.77, 6.6, 18.48], [1.78, 11.37, 18.48], [10.2, 5.38, 18.48], [11.61, 7.77, 18.72], [5.62, 10.2, 18.72], [0.37, 1.78, 18.72], [6.36, 4.21, 18.72], [9.35, 9.59, 19.33], [8.62, 2.39, 19.33], [3.36, 8.38, 19.33], [2.63, 3.6, 19.33], [8.99, 0.0, 19.61], [3.0, 5.99, 19.61], [8.99, 5.99, 19.61], [3.0, 0.0, 19.61], [5.38, 6.36, 19.9], [0.61, 5.62, 19.9], [11.37, 11.61, 19.9], [6.6, 0.37, 19.9], [1.21, 9.35, 20.51], [10.77, 3.36, 20.51], [4.78, 2.63, 20.51], [7.2, 8.62, 20.51], [2.39, 1.21, 20.74], [8.38, 4.78, 20.74], [9.59, 7.2, 20.74], [3.6, 10.77, 20.74], [5.99, 10.48, 21.11], [0.0, 7.49, 21.11], [0.0, 1.5, 21.11], [5.99, 4.49, 21.11], [8.99, 8.99, 21.11], [3.0, 3.0, 21.11], [8.99, 3.0, 21.11], [3.0, 8.99, 21.11], [5.99, 1.5, 21.11], [0.0, 4.49, 21.11], [0.0, 10.48, 21.11], [5.99, 7.49, 21.11], [3.6, 4.78, 21.48], [9.59, 1.21, 21.48], [8.38, 10.77, 21.48], [2.39, 7.2, 21.48], [4.78, 8.62, 21.72], [7.2, 2.63, 21.72], [1.21, 3.36, 21.72], [10.77, 9.35, 21.72], [0.61, 11.61, 22.32], [5.38, 0.37, 22.32], [6.6, 6.36, 22.32], [11.37, 5.62, 22.32], [8.99, 5.99, 22.61], [3.0, 0.0, 22.61], [8.99, 0.0, 22.61], [3.0, 5.99, 22.61], [8.62, 8.38, 22.89], [9.35, 3.6, 22.89], [2.63, 9.59, 22.89], [3.36, 2.39, 22.89], [6.36, 10.19, 23.5], [0.35, 7.78, 23.46], [5.64, 4.2, 23.46], [11.63, 1.78, 23.5], [1.78, 5.39, 23.76], [10.2, 11.39, 23.75], [4.21, 6.59, 23.76], [7.77, 0.61, 23.73], [1.52, 3.01, 24.07], [10.47, 8.97, 24.11], [4.5, 8.98, 24.08], [7.47, 2.98, 24.06], [5.96, 6.0, 24.12], [5.98, 0.0, 24.1], [0.03, 6.01, 24.1], [0.03, 11.98, 24.11], [10.5, 2.98, 24.06], [1.49, 8.97, 24.07], [7.49, 8.98, 24.12], [4.52, 3.0, 24.05], [10.19, 6.58, 24.47], [1.79, 0.57, 24.5], [7.76, 5.35, 24.44], [4.2, 11.41, 24.5], [5.62, 1.8, 24.71], [11.59, 4.21, 24.7], [6.34, 7.79, 24.75], [0.36, 10.18, 24.71], [3.4, 3.64, 25.22], [2.63, 8.35, 25.23], [9.36, 2.3, 25.24], [8.66, 9.61, 25.29], [3.0, 6.01, 25.82], [9.01, 11.92, 25.62], [3.0, 0.01, 25.72], [8.95, 5.95, 25.56], [11.36, 0.32, 25.96], [6.61, 11.67, 25.85], [5.43, 5.62, 25.92], [0.58, 6.43, 25.88], [7.21, 3.3, 26.52], [4.74, 9.56, 26.61], [10.8, 8.67, 26.59], [1.2, 2.53, 26.39], [8.41, 7.18, 26.65], [2.33, 10.69, 26.69], [3.63, 1.28, 26.79], [9.44, 4.72, 26.73], [0.05, 4.51, 26.95], [5.9, 1.52, 27.08], [5.94, 7.5, 27.17], [0.17, 10.44, 27.01], [3.04, 3.05, 26.88], [8.96, 8.95, 27.16], [2.96, 8.97, 26.9], [9.04, 2.92, 26.9], [0.0, 7.47, 27.21], [6.13, 10.5, 27.09], [6.01, 4.48, 27.12], [11.89, 1.57, 27.09], [9.37, 10.78, 27.56], [3.73, 7.4, 27.44], [2.22, 4.59, 27.37], [8.39, 1.35, 27.69], [10.71, 2.75, 27.64], [1.27, 8.6, 27.72], [7.2, 9.24, 27.52], [4.74, 3.39, 27.68], [6.7, 5.52, 28.38], [11.34, 6.21, 28.28], [6.45, 11.66, 28.42], [9.09, 6.11, 28.47], [8.27, 11.77, 28.56], [9.24, 8.21, 28.88], [5.31, 11.76, 46.45], [11.45, 2.63, 46.38], [2.53, 11.54, 46.19], [2.63, 2.47, 46.13], [2.43, 11.64, 43.38], [5.55, 11.52, 43.25], [2.53, 2.56, 43.26], [11.65, 2.42, 43.07], [2.5, 2.59, 40.34], [2.62, 11.45, 40.16], [11.6, 2.46, 40.16], [5.74, 11.32, 39.98], [11.56, 2.51, 37.24], [2.7, 2.39, 37.06], [5.69, 11.37, 37.06], [2.82, 11.24, 36.88], [5.67, 11.4, 34.16], [11.83, 2.34, 34.16], [2.82, 11.24, 33.98], [2.92, 2.13, 33.56], [2.73, 11.19, 31.19], [5.74, 11.08, 30.89], [3.09, 2.07, 30.69], [0.7, 0.64, 28.94], [2.31, 8.77, 46.45], [8.45, 11.62, 46.38], [11.52, 8.55, 46.19], [11.61, 11.45, 46.13], [11.42, 8.65, 43.38], [2.56, 8.52, 43.25], [11.52, 11.54, 43.26], [8.66, 11.4, 43.07], [11.48, 11.58, 40.34], [11.6, 8.45, 40.16], [8.61, 11.45, 40.16], [2.74, 8.33, 39.98], [8.57, 11.5, 37.24], [11.68, 11.37, 37.06], [2.7, 8.38, 37.06], [11.81, 8.25, 36.88], [2.61, 8.39, 34.21], [8.75, 11.34, 34.03], [11.74, 8.28, 34.03], [11.87, 11.23, 33.86], [11.65, 8.41, 31.2], [2.72, 7.88, 30.0], [11.9, 11.05, 31.08], [8.94, 11.44, 30.72], [11.3, 5.77, 46.45], [5.46, 8.62, 46.38], [8.52, 5.55, 46.19], [8.62, 8.46, 46.13], [8.42, 5.65, 43.38], [11.54, 5.53, 43.25], [8.52, 8.55, 43.26], [5.66, 8.41, 43.07], [8.49, 8.58, 40.34], [8.61, 5.46, 40.16], [5.61, 8.45, 40.16], [11.73, 5.33, 39.98], [5.57, 8.5, 37.24], [8.69, 8.38, 37.06], [11.68, 5.38, 37.06], [8.81, 5.25, 36.88], [11.64, 5.41, 34.14], [5.69, 8.24, 33.87], [8.74, 5.35, 33.97], [8.85, 8.21, 33.89], [8.82, 5.45, 31.08], [0.02, 5.46, 30.82], [8.66, 8.52, 30.95], [5.89, 8.01, 30.61], [8.3, 2.78, 46.45], [2.46, 5.63, 46.38], [5.53, 2.56, 46.19], [5.62, 5.46, 46.13], [5.42, 2.66, 43.38], [8.55, 2.53, 43.25], [5.53, 5.55, 43.26], [2.67, 5.41, 43.07], [5.49, 5.59, 40.34], [5.61, 2.46, 40.16], [2.62, 5.46, 40.16], [8.73, 2.34, 39.98], [2.58, 5.51, 37.24], [5.69, 5.38, 37.06], [8.69, 2.39, 37.06], [5.82, 2.26, 36.88], [8.69, 2.46, 34.12], [2.81, 5.27, 33.9], [5.82, 2.3, 33.87], [5.92, 5.13, 33.67], [5.83, 2.27, 30.93], [8.98, 2.45, 30.59], [5.77, 5.23, 30.61], [2.99, 4.79, 30.81]], "relaxed_positions_A": [[3.44, 8.16, 7.31], [3.05, 6.22, 7.59], [8.24, 7.06, 7.96], [5.26, 6.11, 7.95], [0.71, 5.68, 7.89], [6.47, 0.23, 7.85], [1.26, 9.34, 8.49], [10.67, 3.39, 8.55], [4.76, 2.68, 8.65], [7.06, 8.28, 8.23], [2.22, 1.45, 8.8], [8.18, 5.45, 8.51], [9.74, 7.79, 8.4], [3.8, 10.69, 8.9], [6.05, 10.54, 8.98], [0.18, 7.47, 9.05], [0.06, 1.6, 9.24], [5.93, 4.47, 9.17], [9.35, 9.17, 9.48], [3.05, 2.94, 9.31], [9.17, 2.77, 9.31], [3.1, 9.03, 8.79], [6.03, 1.47, 8.92], [11.92, 4.57, 9.03], [0.69, 10.15, 9.87], [5.76, 7.37, 9.06], [3.47, 4.73, 9.43], [9.76, 1.13, 9.48], [8.44, 10.63, 9.51], [2.39, 7.2, 9.53], [4.72, 8.54, 9.8], [7.38, 2.68, 9.33], [1.11, 3.48, 9.8], [11.03, 9.41, 10.0], [0.58, 11.78, 10.35], [5.48, 0.47, 10.33], [6.52, 6.38, 10.37], [11.26, 5.71, 10.27], [8.96, 5.95, 10.62], [3.12, 0.08, 10.38], [9.02, 11.94, 10.53], [2.94, 5.94, 10.61], [8.68, 8.31, 10.93], [9.31, 3.62, 10.93], [2.22, 9.74, 10.89], [3.35, 2.39, 11.01], [6.37, 10.2, 11.5], [0.38, 7.73, 11.59], [5.65, 4.16, 11.5], [11.59, 1.82, 11.55], [1.75, 5.37, 11.78], [10.18, 11.38, 11.78], [4.16, 6.53, 11.75], [7.82, 0.64, 11.71], [1.49, 2.99, 12.16], [10.5, 8.95, 12.25], [4.47, 9.03, 12.01], [7.47, 2.96, 12.17], [5.96, 6.0, 12.11], [5.99, 0.0, 12.06], [11.97, 5.99, 12.11], [11.98, 0.04, 12.15], [10.47, 3.02, 12.15], [1.44, 8.95, 12.24], [7.48, 8.98, 12.11], [4.51, 2.98, 12.16], [10.19, 6.59, 12.5], [1.76, 0.62, 12.52], [7.78, 5.38, 12.48], [4.2, 11.36, 12.45], [5.64, 1.78, 12.79], [11.58, 4.23, 12.75], [6.32, 7.79, 12.73], [0.32, 10.18, 12.8], [3.36, 3.6, 13.34], [2.63, 8.38, 13.34], [9.35, 2.39, 13.34], [8.62, 9.59, 13.34], [3.0, 5.99, 13.62], [8.99, 0.0, 13.62], [3.0, 0.0, 13.62], [8.99, 5.99, 13.62], [11.37, 0.37, 13.91], [6.6, 11.61, 13.91], [5.38, 5.62, 13.91], [0.61, 6.36, 13.91], [7.2, 3.36, 14.52], [4.78, 9.35, 14.52], [10.77, 8.62, 14.52], [1.21, 2.63, 14.52], [8.38, 7.2, 14.75], [2.39, 10.77, 14.75], [3.6, 1.21, 14.75], [9.59, 4.78, 14.75], [0.0, 4.49, 15.12], [5.99, 1.5, 15.12], [5.99, 7.49, 15.12], [0.0, 10.48, 15.12], [3.0, 3.0, 15.12], [8.99, 8.99, 15.12], [3.0, 8.99, 15.12], [8.99, 3.0, 15.12], [0.0, 7.49, 15.12], [5.99, 10.48, 15.12], [5.99, 4.49, 15.12], [0.0, 1.5, 15.12], [9.59, 10.77, 15.49], [3.6, 7.2, 15.49], [2.39, 4.78, 15.49], [8.38, 1.21, 15.49], [10.77, 2.63, 15.73], [1.21, 8.62, 15.73], [7.2, 9.35, 15.73], [4.78, 3.36, 15.73], [6.6, 5.62, 16.33], [11.37, 6.36, 16.33], [0.61, 0.37, 16.33], [5.38, 11.61, 16.33], [3.0, 0.0, 16.62], [8.99, 5.99, 16.62], [3.0, 5.99, 16.62], [8.99, 0.0, 16.62], [2.63, 2.39, 16.9], [3.36, 9.59, 16.9], [8.62, 3.6, 16.9], [9.35, 8.38, 16.9], [0.37, 4.21, 17.51], [6.36, 1.78, 17.51], [11.61, 10.2, 17.51], [5.62, 7.77, 17.51], [7.77, 11.37, 17.75], [4.21, 5.38, 17.75], [10.2, 0.61, 17.75], [1.78, 6.6, 17.75], [7.49, 8.99, 18.12], [4.49, 3.0, 18.12], [10.48, 3.0, 18.12], [1.5, 8.99, 18.12], [0.0, 0.0, 18.12], [0.0, 5.99, 18.12], [5.99, 0.0, 18.12], [5.99, 5.99, 18.12], [4.49, 8.99, 18.12], [7.49, 3.0, 18.12], [1.5, 3.0, 18.12], [10.48, 8.99, 18.12], [4.21, 0.61, 18.48], [7.77, 6.6, 18.48], [1.78, 11.37, 18.48], [10.2, 5.38, 18.48], [11.61, 7.77, 18.72], [5.62, 10.2, 18.72], [0.37, 1.78, 18.72], [6.36, 4.21, 18.72], [9.35, 9.59, 19.33], [8.62, 2.39, 19.33], [3.36, 8.38, 19.33], [2.63, 3.6, 19.33], [8.99, 0.0, 19.61], [3.0, 5.99, 19.61], [8.99, 5.99, 19.61], [3.0, 0.0, 19.61], [5.38, 6.36, 19.9], [0.61, 5.62, 19.9], [11.37, 11.61, 19.9], [6.6, 0.37, 19.9], [1.21, 9.35, 20.51], [10.77, 3.36, 20.51], [4.78, 2.63, 20.51], [7.2, 8.62, 20.51], [2.39, 1.21, 20.74], [8.38, 4.78, 20.74], [9.59, 7.2, 20.74], [3.6, 10.77, 20.74], [5.99, 10.48, 21.11], [0.0, 7.49, 21.11], [0.0, 1.5, 21.11], [5.99, 4.49, 21.11], [8.99, 8.99, 21.11], [3.0, 3.0, 21.11], [8.99, 3.0, 21.11], [3.0, 8.99, 21.11], [5.99, 1.5, 21.11], [0.0, 4.49, 21.11], [0.0, 10.48, 21.11], [5.99, 7.49, 21.11], [3.6, 4.78, 21.48], [9.59, 1.21, 21.48], [8.38, 10.77, 21.48], [2.39, 7.2, 21.48], [4.78, 8.62, 21.72], [7.2, 2.63, 21.72], [1.21, 3.36, 21.72], [10.77, 9.35, 21.72], [0.61, 11.61, 22.32], [5.38, 0.37, 22.32], [6.6, 6.36, 22.32], [11.37, 5.62, 22.32], [8.99, 5.99, 22.61], [3.0, 0.0, 22.61], [8.99, 0.0, 22.61], [3.0, 5.99, 22.61], [8.62, 8.38, 22.89], [9.35, 3.6, 22.89], [2.63, 9.59, 22.89], [3.36, 2.39, 22.89], [6.36, 10.19, 23.5], [0.35, 7.78, 23.46], [5.64, 4.2, 23.46], [11.63, 1.78, 23.5], [1.78, 5.39, 23.76], [10.21, 11.39, 23.76], [4.21, 6.59, 23.76], [7.77, 0.6, 23.73], [1.51, 3.02, 24.08], [10.47, 8.97, 24.11], [4.5, 8.98, 24.09], [7.47, 2.97, 24.06], [5.97, 6.0, 24.12], [5.98, -0.0, 24.1], [0.02, 6.01, 24.1], [0.03, 11.98, 24.11], [10.5, 2.98, 24.06], [1.49, 8.98, 24.07], [7.49, 8.98, 24.13], [4.52, 3.0, 24.05], [10.19, 6.58, 24.48], [1.79, 0.57, 24.5], [7.76, 5.35, 24.44], [4.2, 11.41, 24.5], [5.62, 1.8, 24.71], [11.59, 4.21, 24.7], [6.34, 7.79, 24.75], [0.36, 10.18, 24.71], [3.41, 3.65, 25.22], [2.63, 8.35, 25.23], [9.36, 2.3, 25.24], [8.66, 9.61, 25.29], [3.01, 6.01, 25.83], [9.0, 11.93, 25.62], [3.0, 0.01, 25.72], [8.95, 5.95, 25.56], [11.37, 0.32, 25.97], [6.61, 11.66, 25.85], [5.43, 5.62, 25.92], [0.58, 6.43, 25.88], [7.2, 3.3, 26.53], [4.74, 9.56, 26.61], [10.79, 8.67, 26.61], [1.2, 2.53, 26.38], [8.41, 7.18, 26.66], [2.34, 10.69, 26.7], [3.63, 1.28, 26.79], [9.44, 4.72, 26.74], [0.05, 4.51, 26.97], [5.89, 1.52, 27.08], [5.94, 7.51, 27.19], [0.18, 10.44, 27.02], [3.05, 3.05, 26.87], [8.95, 8.96, 27.15], [2.96, 8.97, 26.9], [9.03, 2.92, 26.9], [0.0, 7.47, 27.21], [6.13, 10.5, 27.1], [6.0, 4.48, 27.12], [11.89, 1.58, 27.08], [9.36, 10.79, 27.57], [3.73, 7.4, 27.44], [2.22, 4.59, 27.36], [8.39, 1.36, 27.69], [10.71, 2.75, 27.63], [1.28, 8.59, 27.72], [7.19, 9.24, 27.52], [4.73, 3.39, 27.68], [6.69, 5.52, 28.39], [11.34, 6.21, 28.28], [6.45, 11.67, 28.42], [9.1, 6.1, 28.48], [8.27, 11.78, 28.56], [9.21, 8.21, 28.89], [5.31, 11.77, 46.48], [11.45, 2.63, 46.4], [2.53, 11.54, 46.22], [2.63, 2.47, 46.15], [2.43, 11.65, 43.41], [5.55, 11.52, 43.27], [2.53, 2.56, 43.28], [11.65, 2.42, 43.09], [2.5, 2.6, 40.36], [2.62, 11.45, 40.18], [11.6, 2.47, 40.18], [5.74, 11.33, 40.0], [11.56, 2.52, 37.27], [2.7, 2.39, 37.08], [5.69, 11.37, 37.09], [2.82, 11.25, 36.91], [5.67, 11.41, 34.18], [11.83, 2.34, 34.16], [2.82, 11.24, 34.0], [2.92, 2.11, 33.54], [2.73, 11.16, 31.21], [5.74, 11.09, 30.89], [3.1, 2.03, 30.66], [0.73, 0.67, 28.95], [2.31, 8.77, 46.48], [8.45, 11.62, 46.4], [11.52, 8.55, 46.22], [11.61, 11.46, 46.15], [11.41, 8.65, 43.41], [2.56, 8.52, 43.27], [11.52, 11.54, 43.28], [8.66, 11.41, 43.09], [11.48, 11.58, 40.36], [11.6, 8.46, 40.18], [8.61, 11.45, 40.18], [2.74, 8.33, 40.0], [8.57, 11.5, 37.27], [11.68, 11.37, 37.08], [2.7, 8.38, 37.09], [11.81, 8.25, 36.91], [2.6, 8.39, 34.23], [8.75, 11.34, 34.05], [11.74, 8.27, 34.04], [11.87, 11.23, 33.87], [11.64, 8.42, 31.2], [2.7, 7.88, 30.0], [11.91, 11.07, 31.1], [8.94, 11.46, 30.72], [11.3, 5.78, 46.48], [5.45, 8.62, 46.4], [8.52, 5.55, 46.22], [8.62, 8.46, 46.15], [8.42, 5.66, 43.41], [11.54, 5.53, 43.27], [8.52, 8.55, 43.28], [5.66, 8.41, 43.09], [8.49, 8.59, 40.36], [8.61, 5.46, 40.18], [5.61, 8.46, 40.18], [11.73, 5.34, 40.0], [5.57, 8.51, 37.27], [8.69, 8.38, 37.08], [11.68, 5.38, 37.09], [8.81, 5.26, 36.91], [11.63, 5.41, 34.15], [5.68, 8.24, 33.87], [8.73, 5.35, 33.99], [8.86, 8.21, 33.9], [8.79, 5.46, 31.08], [0.01, 5.45, 30.81], [8.65, 8.52, 30.96], [5.86, 8.01, 30.58], [8.3, 2.78, 46.48], [2.46, 5.63, 46.4], [5.53, 2.56, 46.22], [5.62, 5.46, 46.15], [5.42, 2.66, 43.41], [8.55, 2.53, 43.27], [5.53, 5.55, 43.28], [2.67, 5.42, 43.09], [5.49, 5.59, 40.36], [5.61, 2.47, 40.18], [2.62, 5.46, 40.18], [8.73, 2.34, 40.0], [2.58, 5.51, 37.27], [5.69, 5.38, 37.08], [8.69, 2.39, 37.09], [5.82, 2.26, 36.91], [8.69, 2.47, 34.12], [2.81, 5.27, 33.9], [5.81, 2.31, 33.9], [5.92, 5.13, 33.67], [5.84, 2.26, 30.95], [8.98, 2.45, 30.61], [5.77, 5.22, 30.6], [2.97, 4.75, 30.81]], "largest_force_eV_per_A": 0.024}, "notes_on_the_results": {"warnings": ["Y₃Al₅O₁₂'s bare levels, and so the dipole, are those of its partly filled plane, and may be far from a real surface's. So may the line-up, where the crystals hardly bond.", "The joined cell has rearranged, moving an atom of S in KLaS₂ by 2.4 Å, and another search could end elsewhere.", "The crystals have begun to react or mix, and the values include that. These atoms have lost at least half of their shortest bonds to their own crystal, and are bonded to the other: 1 S of KLaS₂ (from K to Al)."]}, "run_times": ["structure search with the learned potential PET-MAD and D3 (376 atoms): 1,559 s on 16 vCPUs (AMD EPYC).", "r²SCAN+rVV10 potentials and edges of a bulk crystal in our DFT code, 2 runs (4 to 80 atoms): 7 to 13 s each on 16 vCPUs (AMD EPYC).", "HSE06 band edges of a bulk crystal in our DFT code (80 atoms): 28 s on 60 vCPUs (AMD EPYC).", "HSE06 band edges of a bulk crystal in our DFT code (4 atoms): 8 s on 16 vCPUs (AMD EPYC).", "r²SCAN+rVV10 relaxation of a slab in our DFT code, 3 runs (96 to 376 atoms): 79 to 953 s each on 16 vCPUs (AMD EPYC, Intel Xeon).", "r²SCAN+rVV10 single point of a slab in our DFT code, 3 runs (96 to 376 atoms): 35 to 469 s each on 16 vCPUs (AMD EPYC)."]}